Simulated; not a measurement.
{"formula": "Ba3Ga2Se6", "space_group": "C2/c", "property": "Bader charges", "method": {"name": "r²SCAN+rVV10, with Bader's analysis of the density", "program": "our DFT code", "known_error": "In our tests on over 100 crystals, our DFT code's and VASP's mean charges of an element differed by 0.01 e in the median, and by about 0.3 e at most, in perchlorates, where our DFT code's match a calculation with all the electrons."}, "notes": ["Sites are numbered by element in the order of the structure's list, and are given only where an element's atoms differ by 0.05 e or more.", "A Bader charge is not an oxidation state: in a salt it's usually smaller, and in an alloy it also counts how the atoms share the space.", "Our own script averages the atoms' charges, and gives any maximum of the density on a bond between two like atoms of a non-metal or metalloid to those atoms.", "The remaining notes are on the crystal's structure and ground state.", "The gap in r²SCAN+rVV10 is typically 20 to 30% too narrow, by our tests."], "values": {"mean_charges_e": {"Ba": 1.48, "Ga": 1.06, "Se": -1.09}, "charges_of_unlike_sites_e": {"Se1": -1.15, "Se2": -1.12, "Se3": -1.02}, "mean_basin_volumes_Å3": {"Ba": 28.2, "Ga": 13.8, "Se": 36.3}}, "structure": {"cell": {"a": 9.421, "b": 14.909, "c": 9.4, "beta": 91.62}, "sites": [["Ba", "4e", 0, 0.0368, 0.25], ["Ba", "8f", 0.0918, 0.3594, 0.0126], ["Ga", "8f", 0.1829, 0.1608, 0.5669], ["Se", "8f", 0.0659, 0.1397, 0.9557], ["Se", "8f", 0.178, 0.4559, 0.3309], ["Se", "8f", 0.2242, 0.3075, 0.6732]], "relaxed_in": "r²SCAN+rVV10", "starting_structure": "a guess, made by putting other elements into another crystal's structure, and relaxing or resizing it with learned potentials"}, "ground_state": {"method": "r²SCAN+rVV10", "program": "our DFT code", "energy_above_hull_meV_per_atom": 10, "magnetic_order": "none"}, "run_times": {"this_property": ["Our DFT code, r²SCAN+rVV10 single point with Bader charges (22 atoms, 63 k-points): 35 s on 16 vCPUs (AMD EPYC)."]}}